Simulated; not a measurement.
{"formula": "Sr2EuTeO6", "space_group": "P2_1/c", "property": "magnetic ground state among collinear orders", "method": {"name": "r²SCAN", "program": "dft", "known_error": "On compounds whose moments are Eu's in our tests, it told rightly whether a magnet has a net moment or is an antiferromagnet in 40 of 65, gave a net moment to 25 of the 51 antiferromagnets, and gave moments to all 6 that have no magnetic order. Its competing phases and elements may have used any of our builds. Put on one zero, their energies agreed within 0.13 meV per atom in nine of ten, but about one magnetic run in fifty ended in another state."}, "notes": ["The moments are spins alone, and a site's is that within a sphere whose radius is about 0.4 of its atom's shortest bond.", "The values with spin–orbit coupling rest on a further run, with no atom moved and the spins started along c. All the others leave it out.", "The polarisation is averaged over about 0.1 eV.", "r²SCAN can make the volume of a compound of divalent Eu 5% too small.", "r²SCAN can choose the wrong magnetic order in a metal."], "caution": "Some of these results are doubtful; see the notes after them.", "structure": {"cell": {"a": 5.876, "b": 6.031, "c": 10.217, "beta": 124.85}, "sites": [["Sr", "4e", 0.2609, 0.0453, 0.7487], ["Eu", "2a", 0, 0, 0], ["Te", "2d", 0.5, 0, 0.5], ["O", "4e", 0.1835, 0.0372, 0.2771], ["O", "4e", 0.2757, 0.6832, 0.0441], ["O", "4e", 0.3793, 0.2335, 0.0563]], "relaxed_in": "r²SCAN", "starting_structure": "a guess, made by putting other elements into another crystal's structure, and relaxing or resizing it with learned potentials"}, "values": {"magnetic_order": "ferromagnetic", "kind_of_order_is_decided_in_this_method": false, "net_moment_μB_per_formula_unit": 7.0, "magnetisation_T": 0.55, "site_moments_μB": {"Eu": 6.55, "Te": 0.03}, "spin_polarisation_at_fermi_level_percent": 93, "with_spin_orbit": {"sizes_of_spin_moments_μB": {"Eu": 6.51}, "net_spin_moment_μB_per_formula_unit": 6.97}, "without_it_on_the_same_k_points": {"sizes_of_spin_moments_μB": {"Eu": 6.55}, "net_spin_moment_μB_per_formula_unit": 7.0}, "list_of_orders": [{"order": "parallel spins", "energy_meV_per_magnetic_atom": 0}, {"order": "spins opposed in none of the Eu–Eu pairs at 5.88 Å, half at 5.93 Å and none at 6.03 Å", "energy_meV_per_magnetic_atom": 2.9}, {"order": "spins opposed in all of the Eu–Eu pairs at 5.88 Å, all at 5.93 Å and none at 6.03 Å", "energy_meV_per_magnetic_atom": 3.7}, {"order": "spins opposed in all of the Eu–Eu pairs at 5.88 Å, half at 5.93 Å and none at 6.03 Å", "energy_meV_per_magnetic_atom": 4.0}]}, "ground_state": {"method": "r²SCAN", "program": "dft", "energy_above_hull_meV_per_atom": 62}, "notes_on_the_results": {"notes": ["By their coarse meshes of k-points, the list's energies can be several meV off.", "The magnetic order is undecided, since the lowest states are too close to rank with confidence. One of them has opposed spins and no net moment, and the values are for another.", "This is the lowest state found from eight collinear starts. The list's distances and energies, per Eu, are from rougher runs with fewer k-points, on the structure relaxed from parallel spins. With the full k-points, and relaxed only where that promised a gain, the best other state of short period (spins opposed in all of the pairs at 5.88 Å, all at 5.93 Å and none at 6.03 Å) lies 3.1 meV per Eu higher. An order that turns over less often, as with two layers up and two down, or unevenly, as with one spin in four, lies closer to parallel spins, at +2.6 meV per Eu with the full k-points, but isn't counted as the best other state. The list leaves out further states, from +4.1 up.", "The minority spin has a gap of 3.95 eV, with the Fermi level within 0.05 eV of its upper edge. r²SCAN puts europium's filled 4f states too high, which often closes a gap, and then makes its magnetic order and spin polarisation unreliable. In that functional the crystal's electrons nearly fill whole bands, so the real one may well be a semiconductor.", "Spin–orbit coupling takes the ground state's density of states at the Fermi level from 0.10 to 0.03 per eV per atom."]}}